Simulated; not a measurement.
{"formula": "LuCm(PO4)2", "space_group": "I-4m2", "property": "magnetic ordering temperature, exchange couplings and magnons", "method": {"name": "r²SCAN fit to collinear orders' energies, with a classical Monte Carlo", "program": "The DFT code and UppASD 6.0.2", "known_error": "Our tests had too few crystals with such spins to give its error."}, "notes": ["These values belong to the calculated collinear order, which may well not be the real one, and another order would have others.", "The couplings are from the energies of collinear orders, with the relaxed crystal held. 6 runs were made, in cells of up to 24 atoms. The k-meshes have 32 to 36 points.", "The Curie–Weiss temperature is much rougher than an ordering temperature, and can have the wrong sign where couplings compete.", "With the same couplings, quantum spins S would have mean-field and Curie–Weiss temperatures (S + 1)/S times as large as these classical ones.", "The remaining notes are on the crystal's structure and ground state.", "Nearly all the compounds of Cm from which the hull is built are copies of like elements' compounds, so a missing competing phase is likelier than usual.", "The gap in r²SCAN is typically 20 to 30% too narrow, by our tests.", "With spin–orbit coupling a gap in r²SCAN is usually too narrow, so it needn't be nearer the real one than the gap without.", "r²SCAN can choose the wrong magnetic order, or give one to a crystal that really has none."], "caution": "Some of these results are doubtful; see the notes after them.", "structure": {"cell": {"a": 6.949, "c": 6.075}, "sites": [["Lu", "2a", 0, 0, 0], ["Cm", "2c", 0, 0.5, 0.25], ["P", "2b", 0, 0, 0.5], ["P", "2d", 0, 0.5, 0.75], ["O", "8i", 0.1706, 0, 0.6615], ["O", "8i", 0.3226, 0, 0.0963]], "relaxed_in": "r²SCAN", "starting_structure": "a guess, made by putting other elements into another crystal's structure, with its cell estimated from like compounds, by learned potentials and a fit to DFT's volumes"}, "values": {"curie_temperature_K": null}, "ground_state": {"method": "r²SCAN", "program": "dft", "energy_above_hull_meV_per_atom": 24, "magnetic_order": "ferromagnetic", "kind_of_order_is_decided_in_this_method": false}, "notes_on_the_results": {"notes": ["Because of the f moments of Cm, none of the figures below is given as a value.", "They are fitted to E = −Σ J e·e over pairs of unit vectors, so a positive J favours parallel spins. There are 3 couplings, out to 6.9 Å, which take in those of longer bonds. They have as many terms as there are energies, so nothing tests the fit. The spins are Cm 7.0 μB, by the orders' net moments. Spin–orbit coupling is left out, and the functional describes the f moments of Cm badly, so what follows may be far from the truth. One of the orders lies 0.18 meV per spin below the calculated order.", "The chief couplings in meV, each with the first atom's number of such neighbours: Cm–Cm −0.02 (8 at 5.78 Å), −0.03 (2 at 6.07 Å), −0.02 (4 at 6.95 Å).", "All of one atom's couplings add up to: Cm −0.29 meV.", "Cooled in UppASD, the model ends in a spiral with a period of about 7.6 Å, 0.22 meV per spin below this order. In that state the Cm–Cm pairs at 6.07 Å that are parallel in this order have a mean cosine of −1.00, and the Cm–Cm pairs at 6.95 Å that are parallel in this order have a mean cosine of −1.00.", "In a classical Monte Carlo (UppASD) the cooled state orders at 0.41 K, against 0.60 K in mean field. That state isn't the collinear order that was calculated. The Curie–Weiss temperature is −1.1 K for these classical spins.", "The remaining notes are on the crystal's structure and ground state.", "The magnetic order is undecided, since the lowest states are too close to rank with confidence.", "The gap depends on the order: in r²SCAN and on the same k-points, another state, with opposed spins and no net moment, has a gap that is 0.10 eV wider."]}, "run_times": {"this_property": ["r²SCAN single point, 6 runs (24 atoms, spin-polarised): from 73 s (36 k-points) to 1.9 min (32 k-points) on 4 vCPUs (Intel Xeon), summing to 9.0 min.", "UppASD, classical Heisenberg Monte Carlo temperature scan with the model's ground state (1 spin and 7 couplings per cell, supercells of some thousands of spins): 19 s on 16 vCPUs (Intel Xeon).", "Together these used 41 vCPU-minutes."]}}